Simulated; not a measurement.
{"series": "The cleavage of wurtzite AlN on (1 0 -1 0), with guests on N sites, 1 in 4 cells", "what_changes": "the guest", "about": "These values are gathered from the members' own records, and the series may have further members that aren't given here. A pair of members is compared in the methods that have both. The methods disagree on it if two put it in opposite orders, each by more than any stated margin, and it's otherwise too close to tell if one is within that margin. Signs are counted likewise. A percentage is null where the mean size is within the margin. Agreement between methods doesn't show that they're right.", "quantities": [{"quantity": "the change in the relaxed work of separation, in eV for each guest", "methods_and_checks": ["The work of separation is the energy to part the crystal at a cut, per unit area, and so is the sum of the two new faces' energies. The rigid one moves the two sides apart with no atom relaxed, and the traction is its slope with the opening. The relaxed work's change for each guest is the guest's energy on the new face less that in the crystal, which is the segregation energy in Rice and Wang's theory of embrittlement. A negative one weakens the crystal. The number of guests is fixed, as in a fast fracture, and every cell is neutral. r²SCAN relaxed a member in VASP 6.6.1 (a patched build), and any other functional is a single point on its structures, strained to its own lattice but for HSE06 and r²SCAN+rVV10. Values of this sort haven't been checked against measurements."], "members": [{"member": "C", "note": "The clean slab's relaxation reaches its held middle, whose bonds changed by up to 1.4% and whose forces reach 0.5 eV/Å. So a thicker slab may give a lower work.", "r2SCAN": -0.78, "PBEsol": -0.75, "r2SCAN+rVV10": -0.82, "HSE06": -0.83}, {"member": "Si", "note": "The clean slab's relaxation reaches its held middle, whose bonds changed by up to 1.4% and whose forces reach 0.5 eV/Å. So a thicker slab may give a lower work.", "r2SCAN": -5.11, "PBEsol": -4.76, "r2SCAN+rVV10": -5.15, "HSE06": -4.98}, {"member": "P", "note": "The clean slab's relaxation reaches its held middle, whose bonds changed by up to 1.4% and whose forces reach 0.5 eV/Å. So a thicker slab may give a lower work.", "r2SCAN": -2.97, "PBEsol": -2.85, "r2SCAN+rVV10": -2.99, "HSE06": -2.9}, {"member": "S", "note": "The clean slab's relaxation reaches its held middle, whose bonds changed by up to 1.4% and whose forces reach 0.5 eV/Å. So a thicker slab may give a lower work.", "r2SCAN": -4.27, "PBEsol": -4.06, "r2SCAN+rVV10": -4.29, "HSE06": -4.24}, {"member": "As", "note": "The clean slab's relaxation reaches its held middle, whose bonds changed by up to 1.4% and whose forces reach 0.5 eV/Å. So a thicker slab may give a lower work.", "r2SCAN": -3.9, "PBEsol": -3.71, "r2SCAN+rVV10": -3.89, "HSE06": -3.86}, {"member": "Se", "note": "The clean slab's relaxation reaches its held middle, whose bonds changed by up to 1.4% and whose forces reach 0.5 eV/Å. So a thicker slab may give a lower work.", "r2SCAN": -5.38, "PBEsol": -5.05, "r2SCAN+rVV10": -5.39, "HSE06": -5.3}, {"member": "Sb", "note": "The clean slab's relaxation reaches its held middle, whose bonds changed by up to 1.4% and whose forces reach 0.5 eV/Å. So a thicker slab may give a lower work.", "r2SCAN": -6.85, "PBEsol": -6.24, "r2SCAN+rVV10": -6.82, "HSE06": -6.67}, {"member": "Te", "note": "The clean slab's relaxation reaches its held middle, whose bonds changed by up to 1.4% and whose forces reach 0.5 eV/Å. So a thicker slab may give a lower work.", "r2SCAN": -7.99, "PBEsol": -7.29, "r2SCAN+rVV10": -7.97, "HSE06": -7.79}, {"member": "Bi", "note": "The clean slab's relaxation reaches its held middle, whose bonds changed by up to 1.4% and whose forces reach 0.5 eV/Å. So a thicker slab may give a lower work.", "r2SCAN": -7.93, "PBEsol": -7.25, "r2SCAN+rVV10": -7.86, "HSE06": -7.73}], "agreement": {"margin": 0.03, "all methods": {"on_each_member's_sign": {"agree": 9, "disagree": 0}, "on_each_pair's_order": {"agree": 36, "disagree": 0}}, "PBEsol against r2SCAN": {"on_each_member's_sign": {"agree": 9, "disagree": 0}, "on_each_pair's_order": {"agree": 36, "disagree": 0}, "mean_difference": 0.358, "mean_absolute_difference_as_percent_of_the_mean_size": 7.1, "mean_absolute_difference_in_changes_between_members_as_percent_of_their_mean_size": 10.5}, "r2SCAN+rVV10 against r2SCAN": {"on_each_member's_sign": {"agree": 9, "disagree": 0}, "on_each_pair's_order": {"agree": 36, "disagree": 0}, "mean_difference": 0.0, "mean_absolute_difference_as_percent_of_the_mean_size": 0.6, "mean_absolute_difference_in_changes_between_members_as_percent_of_their_mean_size": 1.5}, "HSE06 against r2SCAN": {"on_each_member's_sign": {"agree": 9, "disagree": 0}, "on_each_pair's_order": {"agree": 36, "disagree": 0}, "mean_difference": 0.0978, "mean_absolute_difference_as_percent_of_the_mean_size": 2.2, "mean_absolute_difference_in_changes_between_members_as_percent_of_their_mean_size": 3.6}}}, {"quantity": "the change in the peak of the rigid traction, in per cent", "methods_and_checks": ["The work of separation is the energy to part the crystal at a cut, per unit area, and so is the sum of the two new faces' energies. The rigid one moves the two sides apart with no atom relaxed, and the traction is its slope with the opening. The relaxed work's change for each guest is the guest's energy on the new face less that in the crystal, which is the segregation energy in Rice and Wang's theory of embrittlement. A negative one weakens the crystal. The number of guests is fixed, as in a fast fracture, and every cell is neutral. r²SCAN relaxed a member in VASP 6.6.1 (a patched build), and any other functional is a single point on its structures, strained to its own lattice but for HSE06 and r²SCAN+rVV10. Values of this sort haven't been checked against measurements."], "members": [{"member": "C", "note": "The clean slab's relaxation reaches its held middle, whose bonds changed by up to 1.4% and whose forces reach 0.5 eV/Å. So a thicker slab may give a lower work.", "r2SCAN": -1.4, "PBEsol": -1.0, "r2SCAN+rVV10": -1.4}, {"member": "Si", "note": "The clean slab's relaxation reaches its held middle, whose bonds changed by up to 1.4% and whose forces reach 0.5 eV/Å. So a thicker slab may give a lower work.", "r2SCAN": -10.6, "PBEsol": -10.5, "r2SCAN+rVV10": -10.5}, {"member": "P", "note": "The clean slab's relaxation reaches its held middle, whose bonds changed by up to 1.4% and whose forces reach 0.5 eV/Å. So a thicker slab may give a lower work.", "r2SCAN": -5.6, "PBEsol": -5.5, "r2SCAN+rVV10": -5.5}, {"member": "S", "note": "The clean slab's relaxation reaches its held middle, whose bonds changed by up to 1.4% and whose forces reach 0.5 eV/Å. So a thicker slab may give a lower work.", "r2SCAN": -9.6, "PBEsol": -10.3, "r2SCAN+rVV10": -9.3}, {"member": "As", "note": "The clean slab's relaxation reaches its held middle, whose bonds changed by up to 1.4% and whose forces reach 0.5 eV/Å. So a thicker slab may give a lower work.", "r2SCAN": -7.1, "PBEsol": -7.0, "r2SCAN+rVV10": -6.9}, {"member": "Se", "note": "The clean slab's relaxation reaches its held middle, whose bonds changed by up to 1.4% and whose forces reach 0.5 eV/Å. So a thicker slab may give a lower work.", "r2SCAN": -11.0, "PBEsol": -11.6, "r2SCAN+rVV10": -10.7}, {"member": "Sb", "note": "The clean slab's relaxation reaches its held middle, whose bonds changed by up to 1.4% and whose forces reach 0.5 eV/Å. So a thicker slab may give a lower work.", "r2SCAN": -11.9, "PBEsol": -11.4, "r2SCAN+rVV10": -11.6}, {"member": "Te", "note": "The clean slab's relaxation reaches its held middle, whose bonds changed by up to 1.4% and whose forces reach 0.5 eV/Å. So a thicker slab may give a lower work.", "r2SCAN": -14.7, "PBEsol": -15.1, "r2SCAN+rVV10": -14.4}, {"member": "Bi", "note": "The clean slab's relaxation reaches its held middle, whose bonds changed by up to 1.4% and whose forces reach 0.5 eV/Å. So a thicker slab may give a lower work.", "r2SCAN": -13.7, "PBEsol": -13.3, "r2SCAN+rVV10": -13.4}], "agreement": {"margin": 1.0, "all methods": {"on_each_member's_sign": {"agree": 8, "disagree": 0, "too_close_to_tell": 1}, "on_each_pair's_order": {"agree": 31, "disagree": 0, "too_close_to_tell": 5}}, "PBEsol against r2SCAN": {"on_each_member's_sign": {"agree": 8, "disagree": 0, "too_close_to_tell": 1}, "on_each_pair's_order": {"agree": 31, "disagree": 0, "too_close_to_tell": 5}, "mean_difference": -0.0111, "mean_absolute_difference_as_percent_of_the_mean_size": 3.9, "mean_absolute_difference_in_changes_between_members_as_percent_of_their_mean_size": 10.6}, "r2SCAN+rVV10 against r2SCAN": {"on_each_member's_sign": {"agree": 9, "disagree": 0}, "on_each_pair's_order": {"agree": 32, "disagree": 0, "too_close_to_tell": 4}, "mean_difference": 0.211, "mean_absolute_difference_as_percent_of_the_mean_size": 2.2, "mean_absolute_difference_in_changes_between_members_as_percent_of_their_mean_size": 2.6}}}]}